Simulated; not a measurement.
{"material": "R-3 CaSnO₃(0001) on I4/mmm K₂MgH₄(001)", "family": "junctions of semiconductors and insulators", "design": {"substrate": "K2MgH4", "film": "CaSnO3 R-3", "fit": 1}, "method": "One abrupt interface between two stoichiometric slabs in vacuum, at 0 K, with the film strained to the substrate. Indices are on the axes of each space group's standard setting. Each crystal was relaxed beforehand in r²SCAN+rVV10 in VASP. The learned potential PET-MAD ranked its faces and endings, and with D3 chose the arrangement, and but for magnetic metals and some other magnets set the film's thinning and inner displacements and each slab's far face, which DFT holds as they are. r²SCAN+rVV10 in our DFT code (PAW, 480 eV, dipole correction) relaxed up to 6 Å on each side of the interface, and the same atoms of each slab alone, for up to three pairs of endings. The values are those of the pair with the highest work of separation less the cost of its two cuts, which is the potential's less what the bare slabs gain in DFT. Band edges are those of the unstrained bulk crystals in HSE06, plus any spin–orbit shift from r²SCAN in VASP, lined up by the atoms' potentials in each slab's middle, and followed to the interface along any field there.", "check_against_measurements": {"summary": "The valence offsets were compared with published measurements on 103 pairs, whatever face was measured, and the conduction offsets on 40, many of them derived from measured gaps. They were 0.91 and 0.93 eV off (root mean square). Half of the valence offsets were within 0.38 eV, but 19 missed by over 1 eV, and the worst by 3.9 eV. Sorted afterwards, those with a face that is said to be made neutral by a partly filled plane, or with a warning of a field, did no better than predicting no change, and those with a gap of over 6 eV were about 1.2 eV off. The work and the dipole are unchecked. About a fifth of the library was added after this comparison: most of its magnets, ordered alloys and semimetals, every crystal of over 24 atoms, and those with Pr, Nd or a noble gas.", "properties": {"valence offset": {"bar": "missed, with a mean error in a change of 0.92 eV, against a bar of 0.35 and 1.76 for predicting no change", "least_change_taken_as_resolved": "0.95 eV"}, "conduction offset": {"bar": "missed, with a mean error in a change of 0.70 eV, against a bar of 0.35 and 1.42 for predicting no change", "least_change_taken_as_resolved": "0.95 eV"}}}, "known_limit": "Our DFT code often warns that a k-mesh, which is shifted off Γ, lacks the crystal's symmetry. For 107 bulk crystals with that warning, the HSE06 gaps were within 0.1 eV of VASP's. Its effect on the slabs is untested.", "warnings": ["Nothing tests how far the two crystals would react in time, or whether this interface could be grown. Other faces, endings or oxygen contents can give very different values."], "substrate": {"formula": "K2MgH4", "space_group": "I4/mmm", "lattice_lengths_A": [3.986, 3.986, 13.451], "face": "(001)", "cells_in_the_ending": 1, "outer_planes_before_relaxing": "KH, MgH₂ at 2.0 Å", "on_the_relaxed_bare_face": "each element's outermost atom lies at a depth of 0.0 Å for H, 0.0 Å for K and 2.0 Å for Mg", "hse06_gap_eV": 4.6, "r2scan_rvv10_gap_without_spin_orbit_coupling_eV": 4.06, "spin_orbit_coupling_included": false, "bare_ionisation_energy_eV": 4.19, "bare_electron_affinity_eV": -0.42}, "film": {"formula": "CaSnO3", "space_group": "R-3", "lattice_lengths_A": [5.504, 5.504, 15.254], "face": "(0001)", "cells_in_the_ending": 1, "outer_planes_before_relaxing": "Ca, O₃ at 0.9 Å, Sn at 1.9 Å, Sn at 2.3 Å", "on_the_relaxed_bare_face": "each element's outermost atom lies at a depth of 0.0 Å for Ca, 0.6 Å for O and 1.6 Å for Sn", "note": "The lattice lengths are the unstrained crystal's, and the bare levels the strained film's.", "hse06_gap_eV": 4.8, "r2scan_rvv10_gap_without_spin_orbit_coupling_eV": 3.74, "spin_orbit_coupling_included": true, "bare_ionisation_energy_eV": 5.47, "bare_electron_affinity_eV": 0.66}, "fit": "3 cells of CaSnO₃(0001) on 5 of K₂MgH₄(001), with [1-210] along [1-10], in 79.4 Å² and 225 atoms; the film is strained by +2.4% and −1.4% in the plane and −0.4% along its normal", "values": {"valence_offset_eV": -2.22, "conduction_offset_eV": -2.02, "work_of_separation_J_per_m2": 0.58, "shortest_distance_across_A": 2.28, "interface_dipole_eV": -0.94, "alignment": "staggered (type II), with the lower conduction edge in CaSnO₃ and the higher valence edge in K₂MgH₄"}, "standard_errors": {}, "definitions": {"valence_offset_eV": "The film's valence edge less the substrate's.", "conduction_offset_eV": "The film's conduction edge less the substrate's.", "work_of_separation_J_per_m2": "The energy to part the interface into two relaxed slabs, with the film still strained.", "shortest_distance_across_A": "The shortest distance between an atom of the substrate and one of the film.", "interface_dipole_eV": "How far joining raises the film's levels against the substrate's, from where a common vacuum level puts them."}, "search": ["the learned potential PET-MAD, with D3's dispersion, relaxed 32 placings, and has a work of separation of 0.67 J/m² for this one", "K₂MgH₄ ends, before relaxing and in one cell of its face, in KH, MgH₂ at 2.0 Å", "CaSnO₃ ends, before relaxing and in one cell of its face, in Ca, O₃ at 0.9 Å, Sn at 1.9 Å, Sn at 2.3 Å"], "other_endings": [], "bonding": "shortest distance across 2.28 Å (Ca–H, the film's atom first); contacts within 1.17 times their covalent radii and 0.7 Å of both atoms' shortest: Ca–H 3.8 per nm² at 2.28–2.41 Å, O–K 10.1 per nm² at 2.68–3.14 Å, Ca–K 2.5 per nm² at 2.94–2.97 Å", "structure": {"cell_A": [[3.986, 3.986, 0.0], [-11.959, 7.972, 0.0], [0.0, 0.0, 51.2]], "symbols": "H K Mg H H K H H K Mg H H K H H K Mg H H K H H K Mg H H K H H K Mg H H K H H K Mg H H K H H K Mg H H K H H K Mg H H K H H K Mg H H K H H K Mg H H K H H K Mg H H K H H K Mg H H K H H K Mg H H K H H K Mg H H K H H K Mg H H K H Ca O O O Sn Sn O O O Ca Ca O O O Sn Sn O O O Ca Ca O O O Sn Sn O O O Ca Ca O O O Sn Sn O O O Ca Ca O O O Sn Sn O O O Ca Ca O O O Sn Sn O O O Ca Ca O O O Sn Sn O O O Ca Ca O O O Sn Sn O O O Ca Ca O O O Sn Sn O O O Ca Ca O O O Sn Sn O O O Ca Ca O O O Sn Sn O O O Ca Ca O O O Sn Sn O O O Ca", "substrate_atoms": 105, "positions_from_the_learned_potential_A": [[-7.98, 7.97, 6.54], [-5.98, 9.96, 6.57], [-7.97, 7.97, 8.51], [-5.98, 7.98, 8.53], [-7.97, 9.97, 8.53], [-5.99, 9.96, 10.45], [-7.98, 7.97, 10.51], [-5.98, 9.97, 13.22], [-7.97, 7.97, 13.27], [-5.98, 9.97, 15.22], [-7.97, 9.97, 15.22], [-5.98, 7.97, 15.22], [-7.97, 7.97, 17.16], [-5.98, 9.97, 17.21], [-7.95, 8.1, 19.83], [-5.87, 10.08, 19.95], [-7.75, 8.13, 21.8], [-5.95, 7.96, 21.51], [-7.65, 10.2, 21.92], [-9.69, 6.89, 24.1], [-7.43, 8.19, 23.75], [-3.99, 3.98, 6.54], [-2.0, 5.97, 6.57], [-3.99, 3.99, 8.51], [-2.0, 3.99, 8.53], [-3.98, 5.98, 8.53], [-2.0, 5.98, 10.45], [-3.99, 3.98, 10.51], [-1.99, 5.98, 13.22], [-3.99, 3.99, 13.27], [-1.99, 5.98, 15.22], [-3.99, 5.98, 15.22], [-1.99, 3.99, 15.22], [-3.99, 3.99, 17.16], [-1.99, 5.98, 17.21], [-4.11, 3.85, 20.0], [-2.12, 5.85, 20.1], [-4.16, 3.79, 21.99], [-2.15, 3.81, 22.06], [-4.18, 5.83, 22.02], [-2.46, 5.75, 24.08], [-4.34, 3.68, 24.0], [-3.99, 7.97, 6.54], [-5.98, 5.97, 6.57], [-3.99, 7.97, 8.51], [-5.98, 3.99, 8.53], [-7.97, 5.98, 8.53], [-5.99, 5.98, 10.45], [-3.99, 7.97, 10.51], [-5.98, 5.98, 13.22], [-3.99, 7.97, 13.27], [-5.98, 5.98, 15.22], [-7.97, 5.98, 15.22], [-5.98, 3.99, 15.22], [-3.99, 7.97, 17.16], [-5.98, 5.98, 17.21], [-3.94, 7.91, 19.9], [-6.0, 5.9, 19.98], [-4.15, 7.96, 21.91], [-2.18, 7.82, 22.0], [-7.97, 6.07, 21.88], [-6.21, 5.7, 23.91], [-4.48, 8.08, 23.82], [3.98, 3.98, 6.54], [-9.97, 9.96, 6.57], [3.98, 3.99, 8.51], [-9.97, 7.98, 8.53], [0.0, 1.99, 8.53], [1.99, 1.99, 10.45], [3.98, 3.98, 10.51], [1.99, 1.99, 13.22], [0.0, 0.0, 13.27], [1.99, 1.99, 15.22], [0.0, 1.99, 15.22], [-9.97, 7.97, 15.22], [0.0, 0.0, 17.16], [1.99, 1.99, 17.21], [-11.84, 8.01, 19.84], [2.09, 2.12, 19.95], [0.15, 0.23, 21.82], [-9.73, 8.3, 21.93], [0.0, 2.04, 21.52], [-9.13, 10.24, 23.99], [0.21, 0.52, 23.77], [-0.01, 3.98, 6.54], [-2.0, 1.99, 6.57], [-0.0, 3.99, 8.51], [1.99, 3.99, 8.53], [0.0, 5.98, 8.53], [-2.0, 1.99, 10.45], [-0.0, 3.98, 10.51], [-1.99, 1.99, 13.22], [0.0, 3.99, 13.27], [-1.99, 1.99, 15.22], [0.0, 5.98, 15.22], [1.99, 3.99, 15.22], [0.0, 3.99, 17.16], [-1.99, 1.99, 17.21], [-0.07, 4.04, 19.92], [-2.07, 1.97, 20.01], [-0.04, 3.83, 21.96], [2.08, 4.0, 21.9], [-0.16, 5.8, 22.03], [-2.34, 1.71, 24.03], [0.13, 3.44, 23.85], [0.45, 1.83, 44.66], [-9.46, 9.39, 44.02], [3.0, 4.31, 44.02], [-6.68, 10.49, 44.02], [-9.27, 7.63, 43.0], [-8.36, 10.71, 42.79], [-8.18, 8.93, 41.73], [-8.68, 6.08, 41.71], [-10.91, 7.85, 41.73], [0.51, 1.89, 40.78], [-9.22, 7.61, 39.89], [-0.52, 0.59, 38.97], [-6.67, 10.04, 38.97], [-9.8, 9.62, 38.96], [-8.34, 10.74, 38.0], [0.54, 1.87, 37.61], [-11.27, 8.03, 36.64], [-7.77, 9.21, 36.64], [1.99, 2.99, 36.65], [-9.22, 7.65, 35.71], [-8.33, 10.71, 34.83], [-6.28, 10.34, 33.9], [-9.77, 9.15, 33.9], [-7.58, 7.4, 33.89], [-6.13, 8.53, 32.93], [-9.2, 7.62, 32.54], [-5.07, 9.8, 31.58], [-10.88, 8.33, 31.58], [-7.75, 8.74, 31.58], [-8.32, 10.77, 30.67], [0.6, 1.83, 29.76], [-9.29, 9.46, 28.81], [3.09, 4.34, 28.81], [-6.59, 10.59, 28.81], [-9.15, 7.7, 27.72], [-8.22, 10.77, 27.52], [-8.01, 9.01, 26.48], [-8.62, 6.09, 26.47], [-10.83, 7.95, 26.49], [-5.97, 8.4, 25.72], [-6.19, 8.48, 44.66], [-4.15, 8.06, 44.02], [-7.63, 6.97, 44.02], [-5.35, 5.18, 44.02], [-3.96, 6.3, 43.0], [-7.03, 5.4, 42.79], [-2.86, 7.6, 41.73], [-3.36, 4.75, 41.71], [-5.6, 6.52, 41.73], [-6.14, 8.54, 40.78], [-3.9, 6.28, 39.89], [-7.17, 7.24, 38.97], [-5.34, 4.72, 38.97], [-4.48, 8.29, 38.96], [-7.01, 5.43, 38.0], [-6.1, 8.51, 37.61], [-5.95, 6.7, 36.64], [-2.46, 7.88, 36.64], [-4.65, 9.63, 36.65], [-3.9, 6.32, 35.71], [-7.0, 5.4, 34.83], [-4.95, 5.02, 33.9], [-4.46, 7.82, 33.9], [-2.27, 6.07, 33.89], [-4.8, 3.21, 32.93], [-3.89, 6.29, 32.54], [-3.74, 4.48, 31.58], [-5.56, 7.0, 31.58], [-2.44, 7.42, 31.58], [-7.0, 5.45, 30.67], [-6.12, 8.55, 29.76], [-4.09, 8.1, 28.8], [-7.51, 6.97, 28.8], [-5.29, 5.1, 28.73], [-3.87, 6.32, 27.75], [-7.0, 5.41, 27.53], [-2.86, 7.66, 26.47], [-3.14, 4.86, 26.48], [-5.55, 6.4, 26.46], [-4.66, 3.33, 26.28], [-0.87, 7.15, 44.66], [-2.82, 2.74, 44.02], [-2.31, 5.64, 44.02], [-0.04, 3.85, 44.02], [1.36, 4.97, 43.0], [-1.72, 4.07, 42.79], [-1.54, 2.28, 41.73], [1.95, 3.42, 41.71], [-0.28, 5.19, 41.73], [-4.81, 3.22, 40.78], [1.41, 4.95, 39.89], [-1.85, 5.91, 38.97], [-0.03, 3.4, 38.97], [-3.15, 2.97, 38.96], [-1.7, 4.1, 38.0], [-4.78, 3.19, 37.61], [-0.64, 5.37, 36.64], [-1.13, 2.57, 36.64], [-3.32, 4.32, 36.65], [1.41, 5.0, 35.71], [-1.69, 4.07, 34.83], [0.36, 3.69, 33.9], [-3.13, 2.51, 33.9], [-0.94, 0.76, 33.89], [0.51, 1.88, 32.93], [1.43, 4.97, 32.54], [1.58, 3.15, 31.58], [-0.25, 5.67, 31.58], [-1.11, 2.1, 31.58], [-1.67, 4.11, 30.67], [-0.78, 7.16, 29.83], [-2.79, 2.81, 28.75], [-2.2, 5.67, 28.82], [0.02, 3.84, 28.81], [1.45, 4.96, 27.75], [-1.61, 4.1, 27.55], [-1.53, 2.34, 26.5], [2.09, 3.4, 26.47], [-0.2, 5.17, 26.5], [0.46, 1.99, 25.74]], "relaxed_positions_A": [[-7.98, 7.97, 6.54], [-5.98, 9.96, 6.57], [-7.97, 7.97, 8.51], [-5.98, 7.98, 8.53], [-7.97, 9.97, 8.53], [-5.99, 9.96, 10.45], [-7.98, 7.97, 10.51], [-5.98, 9.97, 13.22], [-7.97, 7.97, 13.27], [-5.98, 9.97, 15.22], [-7.97, 9.97, 15.22], [-5.98, 7.97, 15.22], [-7.97, 7.97, 17.16], [-5.98, 9.97, 17.21], [-7.93, 8.13, 19.86], [-5.85, 10.08, 19.93], [-7.75, 8.14, 21.82], [-5.94, 7.94, 21.56], [-7.62, 10.21, 21.96], [-9.67, 6.85, 24.08], [-7.42, 8.2, 23.81], [-3.99, 3.98, 6.54], [-2.0, 5.97, 6.57], [-3.99, 3.99, 8.51], [-2.0, 3.99, 8.53], [-3.98, 5.98, 8.53], [-2.0, 5.98, 10.45], [-3.99, 3.98, 10.51], [-1.99, 5.98, 13.22], [-3.99, 3.99, 13.27], [-1.99, 5.98, 15.22], [-3.99, 5.98, 15.22], [-1.99, 3.99, 15.22], [-3.99, 3.99, 17.16], [-1.99, 5.98, 17.21], [-4.13, 3.83, 20.03], [-2.13, 5.85, 20.08], [-4.18, 3.79, 22.01], [-2.16, 3.8, 22.1], [-4.18, 5.82, 22.06], [-2.41, 5.72, 24.09], [-4.35, 3.66, 24.04], [-3.99, 7.97, 6.54], [-5.98, 5.97, 6.57], [-3.99, 7.97, 8.51], [-5.98, 3.99, 8.53], [-7.97, 5.98, 8.53], [-5.99, 5.98, 10.45], [-3.99, 7.97, 10.51], [-5.98, 5.98, 13.22], [-3.99, 7.97, 13.27], [-5.98, 5.98, 15.22], [-7.97, 5.98, 15.22], [-5.98, 3.99, 15.22], [-3.99, 7.97, 17.16], [-5.98, 5.98, 17.21], [-3.94, 7.91, 19.92], [-6.0, 5.9, 19.97], [-4.14, 7.96, 21.93], [-2.18, 7.81, 22.05], [-7.98, 6.07, 21.92], [-6.21, 5.71, 23.93], [-4.48, 8.1, 23.87], [3.98, 3.98, 6.54], [-9.97, 9.96, 6.57], [3.98, 3.99, 8.51], [-9.97, 7.98, 8.53], [0.0, 1.99, 8.53], [1.99, 1.99, 10.45], [3.98, 3.98, 10.51], [1.99, 1.99, 13.22], [0.0, 0.0, 13.27], [1.99, 1.99, 15.22], [0.0, 1.99, 15.22], [-9.97, 7.97, 15.22], [0.0, 0.0, 17.16], [1.99, 1.99, 17.21], [-11.82, 8.03, 19.86], [2.09, 2.14, 19.94], [0.16, 0.23, 21.84], [-9.72, 8.33, 21.97], [-0.01, 2.04, 21.57], [-9.16, 10.24, 23.99], [0.22, 0.52, 23.83], [-0.01, 3.98, 6.54], [-2.0, 1.99, 6.57], [-0.0, 3.99, 8.51], [1.99, 3.99, 8.53], [0.0, 5.98, 8.53], [-2.0, 1.99, 10.45], [-0.0, 3.98, 10.51], [-1.99, 1.99, 13.22], [0.0, 3.99, 13.27], [-1.99, 1.99, 15.22], [0.0, 5.98, 15.22], [1.99, 3.99, 15.22], [0.0, 3.99, 17.16], [-1.99, 1.99, 17.21], [-0.09, 4.04, 19.95], [-2.07, 1.96, 19.99], [-0.05, 3.83, 21.97], [2.08, 3.99, 21.94], [-0.18, 5.79, 22.09], [-2.34, 1.71, 24.06], [0.11, 3.46, 23.9], [0.46, 1.83, 44.7], [-9.46, 9.38, 44.06], [3.0, 4.31, 44.05], [-6.68, 10.49, 44.05], [-9.27, 7.62, 43.04], [-8.36, 10.7, 42.82], [-8.18, 8.92, 41.76], [-8.68, 6.07, 41.75], [-10.91, 7.85, 41.76], [0.51, 1.89, 40.81], [-9.22, 7.6, 39.93], [-0.52, 0.59, 39.0], [-6.67, 10.03, 39.0], [-9.8, 9.61, 38.99], [-8.34, 10.73, 38.03], [0.54, 1.86, 37.65], [-11.27, 8.02, 36.68], [-7.77, 9.21, 36.68], [1.99, 2.98, 36.68], [-9.22, 7.65, 35.75], [-8.33, 10.71, 34.86], [-6.28, 10.33, 33.93], [-9.77, 9.15, 33.94], [-7.58, 7.4, 33.93], [-6.13, 8.52, 32.97], [-9.2, 7.62, 32.58], [-5.06, 9.79, 31.61], [-10.87, 8.32, 31.61], [-7.75, 8.74, 31.62], [-8.32, 10.77, 30.69], [0.6, 1.82, 29.78], [-9.28, 9.46, 28.86], [3.09, 4.33, 28.86], [-6.6, 10.6, 28.87], [-9.16, 7.7, 27.76], [-8.22, 10.77, 27.56], [-7.99, 9.01, 26.55], [-8.62, 6.09, 26.52], [-10.83, 7.96, 26.56], [-5.96, 8.39, 25.75], [-6.19, 8.47, 44.7], [-4.15, 8.05, 44.06], [-7.63, 6.97, 44.05], [-5.35, 5.17, 44.05], [-3.95, 6.29, 43.04], [-7.03, 5.39, 42.82], [-2.86, 7.59, 41.76], [-3.36, 4.74, 41.75], [-5.6, 6.52, 41.76], [-6.14, 8.53, 40.81], [-3.9, 6.28, 39.93], [-7.17, 7.23, 39.0], [-5.34, 4.72, 39.0], [-4.48, 8.28, 38.99], [-7.01, 5.42, 38.03], [-6.1, 8.5, 37.65], [-5.95, 6.69, 36.68], [-2.46, 7.88, 36.68], [-4.65, 9.62, 36.68], [-3.9, 6.32, 35.75], [-7.0, 5.39, 34.86], [-4.95, 5.02, 33.93], [-4.46, 7.82, 33.94], [-2.27, 6.07, 33.93], [-4.8, 3.21, 32.97], [-3.89, 6.29, 32.58], [-3.74, 4.48, 31.61], [-5.56, 6.99, 31.61], [-2.43, 7.41, 31.62], [-7.0, 5.44, 30.69], [-6.13, 8.54, 29.78], [-4.09, 8.09, 28.85], [-7.52, 6.96, 28.84], [-5.29, 5.1, 28.78], [-3.88, 6.32, 27.8], [-7.01, 5.41, 27.57], [-2.86, 7.65, 26.53], [-3.14, 4.86, 26.52], [-5.55, 6.4, 26.51], [-4.66, 3.34, 26.28], [-0.87, 7.14, 44.7], [-2.82, 2.74, 44.06], [-2.31, 5.64, 44.05], [-0.04, 3.84, 44.05], [1.36, 4.96, 43.04], [-1.72, 4.06, 42.82], [-1.53, 2.28, 41.76], [1.95, 3.41, 41.75], [-0.28, 5.19, 41.76], [-4.81, 3.22, 40.81], [1.41, 4.95, 39.93], [-1.85, 5.9, 39.0], [-0.03, 3.39, 39.0], [-3.15, 2.97, 38.99], [-1.7, 4.09, 38.03], [-4.77, 3.19, 37.65], [-0.64, 5.36, 36.68], [-1.13, 2.56, 36.68], [-3.32, 4.31, 36.68], [1.41, 4.99, 35.75], [-1.69, 4.06, 34.86], [0.36, 3.69, 33.93], [-3.13, 2.5, 33.94], [-0.94, 0.75, 33.93], [0.52, 1.88, 32.97], [1.43, 4.96, 32.58], [1.58, 3.15, 31.61], [-0.24, 5.66, 31.61], [-1.11, 2.09, 31.62], [-1.67, 4.1, 30.7], [-0.78, 7.16, 29.85], [-2.78, 2.81, 28.8], [-2.21, 5.66, 28.88], [0.02, 3.84, 28.86], [1.45, 4.96, 27.78], [-1.61, 4.1, 27.59], [-1.52, 2.34, 26.54], [2.08, 3.4, 26.51], [-0.21, 5.18, 26.55], [0.46, 1.99, 25.75]], "largest_force_eV_per_A": 0.058}, "run_times": ["structure search with the learned potential PET-MAD and D3 (225 atoms): 734 s on 16 vCPUs (AMD EPYC).", "r²SCAN+rVV10 potentials and edges of a bulk crystal in our DFT code, 2 runs (7 to 10 atoms): 5 to 6 s each on 16 vCPUs (AMD EPYC).", "HSE06 band edges of a bulk crystal in our DFT code, 2 runs (7 to 10 atoms): 7 to 25 s each on 16 vCPUs (AMD EPYC, Intel Xeon).", "r²SCAN+rVV10 relaxation of a slab in our DFT code, 3 runs (105 to 225 atoms): 54 to 1,213 s each on 16 vCPUs (AMD EPYC, Intel Xeon).", "r²SCAN+rVV10 single point of a slab in our DFT code, 3 runs (105 to 225 atoms): 27 to 263 s each on 16 vCPUs (AMD EPYC, Intel Xeon)."]}